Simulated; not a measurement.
{"material": "P31c Si₃N₄(10-10) on Pnnm CaBr₂(010)", "family": "junctions of semiconductors and insulators", "design": {"substrate": "CaBr2", "film": "Si3N4 P31c", "fit": 1}, "method": "One abrupt interface between two stoichiometric slabs in vacuum, at 0 K, with the film strained to the substrate. Indices are on the axes of each space group's standard setting. Each crystal was relaxed beforehand in r²SCAN+rVV10 in VASP. The learned potential PET-MAD ranked its faces and endings, and with D3 chose the arrangement, and but for magnetic metals and some other magnets set the film's thinning and inner displacements and each slab's far face, which DFT holds as they are. r²SCAN+rVV10 in our DFT code (PAW, 480 eV, dipole correction) relaxed up to 6 Å on each side of the interface, and the same atoms of each slab alone, for up to three pairs of endings. The values are those of the pair with the highest work of separation less the cost of its two cuts, which is the potential's less what the bare slabs gain in DFT. Band edges are those of the unstrained bulk crystals in HSE06, plus any spin–orbit shift from r²SCAN in VASP, lined up by the atoms' potentials in each slab's middle, and followed to the interface along any field there.", "check_against_measurements": {"summary": "The valence offsets were compared with published measurements on 103 pairs, whatever face was measured, and the conduction offsets on 40, many of them derived from measured gaps. They were 0.91 and 0.93 eV off (root mean square). Half of the valence offsets were within 0.38 eV, but 19 missed by over 1 eV, and the worst by 3.9 eV. Sorted afterwards, those with a face that is said to be made neutral by a partly filled plane, or with a warning of a field, did no better than predicting no change, and those with a gap of over 6 eV were about 1.2 eV off. The work and the dipole are unchecked. About a fifth of the library was added after this comparison: most of its magnets, ordered alloys and semimetals, every crystal of over 24 atoms, and those with Pr, Nd or a noble gas.", "properties": {"valence offset": {"bar": "missed, with a mean error in a change of 0.92 eV, against a bar of 0.35 and 1.76 for predicting no change", "least_change_taken_as_resolved": "0.95 eV"}, "conduction offset": {"bar": "missed, with a mean error in a change of 0.70 eV, against a bar of 0.35 and 1.42 for predicting no change", "least_change_taken_as_resolved": "0.95 eV"}}}, "warnings": ["Only those faces of Si₃N₄ that have small cells were tried, so it may have one of lower energy.", "Nothing tests how far the two crystals would react in time, or whether this interface could be grown. Other faces, endings or oxygen contents can give very different values."], "caution": "Some of these results are doubtful; see the notes after them.", "substrate": {"formula": "CaBr2", "space_group": "Pnnm", "lattice_lengths_A": [6.596, 6.896, 4.333], "face": "(010)", "cells_in_the_ending": 1, "outer_planes_before_relaxing": "Br, Ca at 1.2 Å, Br at 2.4 Å", "on_the_relaxed_bare_face": "each element's outermost atom lies at a depth of 0.0 Å for Br and 1.3 Å for Ca", "hse06_gap_eV": 5.89, "r2scan_rvv10_gap_without_spin_orbit_coupling_eV": 5.06, "spin_orbit_coupling_included": true, "bare_ionisation_energy_eV": 8.03, "bare_electron_affinity_eV": 2.15}, "film": {"formula": "Si3N4", "space_group": "P31c", "lattice_lengths_A": [7.744, 7.744, 5.614], "face": "(10-10)", "cells_in_the_ending": 1, "outer_planes_before_relaxing": "Si, SiN at 0.7 Å, N₄ at 1.2 Å, Si at 1.7 Å (the cut goes through a plane of Si₂, and leaves it partly filled, with Si)", "on_the_relaxed_bare_face": "each element's outermost atom lies at a depth of 0.0 Å for Si and 0.2 Å for N", "note": "The lattice lengths are the unstrained crystal's, and the bare levels the strained film's.", "hse06_gap_eV": 6.14, "r2scan_rvv10_gap_without_spin_orbit_coupling_eV": 5.31, "spin_orbit_coupling_included": false, "bare_ionisation_energy_eV": 6.54, "bare_electron_affinity_eV": 0.4}, "fit": "2 cells of Si₃N₄(10-10) on 3 of CaBr₂(010), with [1-210] along [101], in 85.7 Å² and 222 atoms; the film is strained by +3.6% and −4.8% in the plane and +0.6% along its normal", "values": {"valence_offset_eV": 1.32, "conduction_offset_eV": 1.58, "work_of_separation_J_per_m2": 1.24, "shortest_distance_across_A": 2.19, "interface_dipole_eV": -0.17, "alignment": "staggered (type II), with the lower conduction edge in CaBr₂ and the higher valence edge in Si₃N₄"}, "standard_errors": {}, "definitions": {"valence_offset_eV": "The film's valence edge less the substrate's.", "conduction_offset_eV": "The film's conduction edge less the substrate's.", "work_of_separation_J_per_m2": "The energy to part the interface into two relaxed slabs, with the film still strained.", "shortest_distance_across_A": "The shortest distance between an atom of the substrate and one of the film.", "interface_dipole_eV": "How far joining raises the film's levels against the substrate's, from where a common vacuum level puts them."}, "search": ["the learned potential PET-MAD, with D3's dispersion, relaxed 32 placings of 2 pairs of endings, and has a work of separation of 1.33 J/m² for this one", "CaBr₂ ends, before relaxing and in one cell of its face, in Br, Ca at 1.2 Å, Br at 2.4 Å", "Si₃N₄ ends, before relaxing and in one cell of its face, in Si, SiN at 0.7 Å, N₄ at 1.2 Å, Si at 1.7 Å (the cut goes through a plane of Si₂, and leaves it partly filled, with Si)"], "other_endings": ["in the same DFT with Si₃N₄ ending in N₂, Si₂N at 0.5 Å, Si at 1.1 Å, Si at 1.7 Å (the cut goes through a plane of N₄, and leaves it partly filled, with N₂), which ranks 0.25 J/m² behind: valence offset −0.12 eV, conduction offset +0.14 eV, dipole +0.28 eV and work of separation 1.04 J/m², with a bare ionisation energy of 8.43 eV for Si₃N₄ and Si–Br nearest across (its joined cell's furthest atom, of Br, moved 3.14 Å; less sure, for a rearranged joined cell, a rearranged bare slab and the start of a reaction or of mixing)"], "bonding": "shortest distance across 2.19 Å (Si–Br, the film's atom first); contacts within 1.17 times their covalent radii and 0.7 Å of both atoms' shortest: Si–Br 3.5 per nm² at 2.19–2.36 Å, N–Ca 7.0 per nm² at 2.23–2.88 Å", "structure": {"cell_A": [[4.333, 6.596, 0.0], [-8.666, 6.596, 0.0], [0.0, 0.0, 53.76]], "symbols": "Br Ca Br Br Ca Br Br Ca Br Br Ca Br Br Ca Br Br Ca Br Br Ca Br Br Ca Br Br Ca Br Br Ca Br Br Ca Br Br Ca Br Br Ca Br Br Ca Br Br Ca Br Br Ca Br Br Ca Br Br Ca Br Si Si N N N N N Si Si Si Si N N N N N N Si Si Si Si N N N N N Si Si Si Si N N N N N Si Si Si Si N N N N N N Si Si Si Si N N N N N Si Si Si Si N N N N N Si Si Si Si N N N N N N Si Si Si Si N N N N N Si Si Si Si N N N N N Si Si Si Si N N N N N N Si Si Si Si N N N N N Si Si Si Si N N N N N Si Si Si Si N N N N N N Si Si Si Si N N N N N Si Si Si Si N N N N N Si Si Si Si N N N N N N Si Si Si Si N N N N N Si Si", "substrate_atoms": 54, "positions_from_the_learned_potential_A": [[-4.33, 11.15, 6.76], [-2.16, 9.94, 8.08], [-4.33, 8.19, 9.04], [-6.5, 4.98, 10.4], [-4.33, 6.59, 11.43], [-2.17, 8.08, 12.62], [-4.33, 11.38, 13.67], [-2.17, 9.89, 14.87], [-4.33, 8.41, 16.07], [-6.5, 5.11, 17.12], [-4.33, 6.6, 18.32], [-2.17, 8.08, 19.52], [-4.33, 11.38, 20.57], [-2.14, 9.83, 21.57], [-4.27, 8.65, 23.07], [-1.11, 10.35, 25.55], [-4.24, 6.14, 24.35], [-3.02, 7.33, 26.4], [0.01, 4.56, 6.76], [2.17, 3.35, 8.08], [0.0, 1.6, 9.04], [2.17, 4.98, 10.4], [-4.33, 13.19, 11.43], [-6.5, 8.08, 12.62], [-0.0, 4.78, 13.67], [-6.5, 9.89, 14.87], [0.0, 1.81, 16.07], [2.17, 5.11, 17.12], [0.0, 0.0, 18.32], [-6.5, 8.08, 19.52], [-0.0, 4.78, 20.57], [2.04, 3.38, 21.96], [0.08, 1.52, 22.56], [1.81, 4.28, 24.9], [-4.89, 9.59, 26.78], [-6.78, 7.33, 25.55], [-4.33, 4.56, 6.76], [-2.16, 3.35, 8.08], [0.0, 8.19, 9.04], [-2.16, 4.98, 10.4], [0.0, 6.59, 11.43], [2.17, 8.08, 12.62], [-4.33, 4.78, 13.67], [-2.17, 3.3, 14.87], [-0.0, 8.41, 16.07], [-2.17, 5.11, 17.12], [-0.0, 6.6, 18.32], [2.17, 8.08, 19.52], [-4.33, 4.78, 20.57], [-2.08, 3.12, 21.81], [-0.09, 8.45, 22.89], [-1.82, 4.82, 24.1], [-0.21, 5.99, 26.63], [2.71, 7.59, 25.51], [0.78, 9.28, 47.0], [-0.31, 2.31, 46.26], [-0.29, 0.65, 46.76], [-2.03, 2.7, 46.45], [0.84, 3.36, 46.63], [-4.6, 11.36, 46.46], [1.51, 5.94, 46.15], [3.1, 6.09, 45.82], [0.41, 6.93, 45.33], [-2.23, 2.74, 44.64], [0.9, 4.45, 45.39], [-0.36, 5.55, 44.66], [-0.6, 2.43, 44.46], [3.36, 6.33, 44.14], [1.14, 8.0, 44.15], [-7.11, 7.54, 44.11], [1.92, 3.94, 44.0], [-1.75, 5.6, 43.68], [-0.07, 1.09, 43.59], [2.58, 5.23, 43.07], [1.01, 7.76, 42.46], [-4.95, 11.08, 42.02], [1.59, 6.18, 42.04], [-1.6, 5.23, 41.95], [0.02, 1.16, 41.89], [-2.44, 2.38, 41.56], [-2.74, 4.08, 41.3], [-1.14, 6.57, 40.95], [-1.14, 1.62, 40.71], [1.6, 5.73, 40.36], [1.89, 4.03, 40.1], [0.02, 6.1, 39.77], [2.73, 6.88, 39.7], [-7.07, 7.85, 39.61], [-0.62, 2.83, 39.6], [1.02, 2.84, 39.17], [-1.75, 3.61, 38.57], [-0.13, 6.13, 38.05], [2.56, 7.25, 38.02], [-2.48, 2.24, 37.78], [1.48, 5.99, 37.48], [1.16, 3.09, 37.46], [-1.01, 4.74, 37.45], [-5.02, 10.94, 37.43], [-0.32, 0.59, 37.12], [0.39, 8.9, 36.88], [2.03, 4.48, 36.87], [0.42, 1.97, 36.34], [-1.15, 4.49, 35.74], [-7.12, 7.78, 35.31], [-0.57, 2.91, 35.3], [0.56, 8.53, 35.2], [2.19, 4.46, 35.14], [-0.28, 5.68, 34.81], [-0.57, 7.38, 34.55], [-3.31, 3.27, 34.2], [1.03, 4.92, 33.96], [-0.57, 2.43, 33.61], [-0.27, 0.73, 33.35], [-2.14, 2.84, 33.03], [0.53, 3.62, 32.92], [-4.92, 11.14, 32.87], [1.55, 6.14, 32.89], [3.18, 6.13, 32.4], [0.42, 6.9, 31.87], [-2.25, 2.8, 31.32], [0.39, 3.98, 31.21], [-0.26, 5.62, 30.92], [-0.65, 2.66, 30.73], [3.32, 6.38, 30.7], [1.18, 8.02, 30.83], [-7.13, 7.65, 30.7], [1.84, 3.9, 30.27], [-1.32, 6.11, 29.61], [-0.07, 1.14, 30.16], [2.62, 5.26, 29.48], [0.97, 7.75, 29.16], [-4.92, 11.13, 28.49], [1.78, 6.4, 28.43], [-1.38, 5.02, 28.32], [0.07, 1.03, 28.39], [-2.44, 2.3, 28.26], [-2.56, 3.93, 28.69], [2.87, 7.61, 27.68], [-3.55, 12.58, 47.0], [-4.65, 5.61, 46.26], [-4.62, 3.95, 46.76], [-6.36, 5.99, 46.45], [-3.5, 6.66, 46.63], [-0.27, 8.07, 46.46], [-2.82, 9.24, 46.15], [-1.23, 9.39, 45.82], [-3.93, 10.23, 45.33], [-6.56, 6.04, 44.64], [-3.43, 7.74, 45.39], [-4.69, 8.84, 44.66], [-4.93, 5.73, 44.46], [-0.97, 9.63, 44.14], [-3.19, 11.3, 44.15], [-2.78, 4.24, 44.11], [-2.42, 7.23, 44.0], [-6.08, 8.9, 43.68], [-4.41, 4.38, 43.59], [-1.75, 8.53, 43.07], [-3.32, 11.06, 42.46], [-0.62, 7.79, 42.02], [-2.75, 9.48, 42.04], [-5.94, 8.53, 41.95], [-4.31, 4.46, 41.89], [-6.78, 5.68, 41.56], [-7.07, 7.38, 41.3], [-5.47, 9.86, 40.95], [-5.47, 4.92, 40.71], [-2.73, 9.03, 40.36], [-2.44, 7.32, 40.1], [-4.31, 9.4, 39.77], [-1.61, 10.18, 39.7], [-2.74, 4.55, 39.61], [-4.95, 6.13, 39.6], [-3.32, 6.14, 39.17], [-6.08, 6.91, 38.57], [-4.47, 9.43, 38.05], [-1.77, 10.55, 38.02], [-6.82, 5.54, 37.78], [-2.86, 9.29, 37.48], [-3.17, 6.39, 37.46], [-5.34, 8.04, 37.45], [-0.69, 7.64, 37.43], [-4.65, 3.89, 37.12], [-3.94, 12.19, 36.88], [-2.3, 7.78, 36.87], [-3.92, 5.27, 36.34], [-5.48, 7.79, 35.74], [-2.79, 4.48, 35.31], [-4.9, 6.2, 35.3], [-3.77, 11.82, 35.2], [-2.15, 7.76, 35.14], [-4.61, 8.97, 34.81], [-4.9, 10.67, 34.55], [-7.64, 6.57, 34.2], [-3.31, 8.21, 33.96], [-4.9, 5.73, 33.61], [-4.61, 4.03, 33.35], [-6.47, 6.11, 33.04], [-3.77, 6.89, 32.94], [-0.6, 7.84, 32.88], [-2.8, 9.44, 32.87], [-1.17, 9.42, 32.44], [-3.93, 10.21, 31.83], [-6.61, 6.14, 31.33], [-3.92, 7.25, 31.25], [-4.63, 8.85, 30.99], [-4.99, 5.96, 30.79], [-1.04, 9.68, 30.75], [-3.17, 11.36, 30.76], [-2.8, 4.16, 30.48], [-2.54, 7.24, 30.24], [-6.06, 8.91, 30.01], [-4.46, 4.45, 30.23], [-1.78, 8.63, 29.54], [-3.39, 11.13, 29.06], [-0.64, 7.58, 28.76], [-2.48, 9.75, 28.44], [-5.88, 8.4, 28.41], [-4.24, 4.36, 28.49], [-6.7, 5.61, 28.11], [-6.96, 7.27, 27.9], [-1.37, 10.9, 27.72]], "relaxed_positions_A": [[-4.33, 11.15, 6.76], [-2.16, 9.94, 8.08], [-4.33, 8.19, 9.04], [-6.5, 4.98, 10.4], [-4.33, 6.59, 11.43], [-2.17, 8.08, 12.62], [-4.33, 11.38, 13.67], [-2.17, 9.89, 14.87], [-4.33, 8.41, 16.07], [-6.5, 5.11, 17.12], [-4.33, 6.6, 18.32], [-2.17, 8.08, 19.52], [-4.33, 11.38, 20.57], [-2.14, 9.84, 21.58], [-4.27, 8.6, 23.0], [-1.13, 10.36, 25.52], [-4.22, 6.13, 24.33], [-2.97, 7.33, 26.37], [0.01, 4.56, 6.76], [2.17, 3.35, 8.08], [0.0, 1.6, 9.04], [2.17, 4.98, 10.4], [-4.33, 13.19, 11.43], [-6.5, 8.08, 12.62], [0.0, 4.78, 13.67], [-6.5, 9.89, 14.87], [0.0, 1.81, 16.07], [2.17, 5.11, 17.12], [0.0, 0.0, 18.32], [-6.5, 8.08, 19.52], [0.0, 4.78, 20.57], [2.04, 3.4, 21.98], [0.09, 1.51, 22.55], [1.88, 4.29, 24.87], [-4.84, 9.58, 26.82], [-6.76, 7.35, 25.54], [-4.33, 4.56, 6.76], [-2.16, 3.35, 8.08], [0.0, 8.19, 9.04], [-2.16, 4.98, 10.4], [0.0, 6.59, 11.43], [2.17, 8.08, 12.62], [-4.33, 4.78, 13.67], [-2.17, 3.3, 14.87], [0.0, 8.41, 16.07], [-2.17, 5.11, 17.12], [0.0, 6.6, 18.32], [2.17, 8.08, 19.52], [-4.33, 4.78, 20.57], [-2.08, 3.12, 21.82], [-0.09, 8.43, 22.88], [-1.8, 4.8, 24.11], [-0.19, 6.0, 26.68], [2.71, 7.62, 25.49], [0.78, 9.28, 47.01], [-0.32, 2.32, 46.27], [-0.29, 0.66, 46.78], [-2.03, 2.7, 46.46], [0.83, 3.37, 46.64], [-4.6, 11.37, 46.47], [1.51, 5.95, 46.16], [3.09, 6.09, 45.84], [0.4, 6.94, 45.34], [-2.23, 2.75, 44.66], [0.89, 4.45, 45.4], [-0.36, 5.55, 44.68], [-0.6, 2.43, 44.48], [3.35, 6.33, 44.16], [1.14, 8.01, 44.16], [-7.12, 7.55, 44.13], [1.91, 3.94, 44.02], [-1.76, 5.6, 43.7], [-0.08, 1.09, 43.61], [2.58, 5.23, 43.08], [1.01, 7.76, 42.47], [-4.96, 11.09, 42.03], [1.58, 6.18, 42.05], [-1.61, 5.23, 41.97], [0.01, 1.16, 41.91], [-2.45, 2.38, 41.58], [-2.74, 4.08, 41.31], [-1.14, 6.57, 40.96], [-1.15, 1.62, 40.73], [1.6, 5.73, 40.38], [1.89, 4.03, 40.11], [0.02, 6.11, 39.78], [2.72, 6.88, 39.72], [-7.08, 7.86, 39.63], [-0.62, 2.84, 39.61], [1.01, 2.84, 39.18], [-1.76, 3.62, 38.58], [-0.14, 6.14, 38.06], [2.55, 7.25, 38.04], [-2.49, 2.24, 37.8], [1.47, 6.0, 37.49], [1.16, 3.1, 37.47], [-1.01, 4.74, 37.47], [-5.03, 10.94, 37.45], [-0.32, 0.59, 37.14], [0.39, 8.9, 36.9], [2.03, 4.49, 36.88], [0.41, 1.97, 36.36], [-1.15, 4.49, 35.76], [-7.12, 7.78, 35.33], [-0.57, 2.91, 35.31], [0.56, 8.53, 35.22], [2.18, 4.46, 35.16], [-0.28, 5.68, 34.83], [-0.57, 7.38, 34.56], [-3.31, 3.27, 34.21], [1.02, 4.92, 33.98], [-0.57, 2.43, 33.63], [-0.28, 0.73, 33.36], [-2.15, 2.84, 33.04], [0.51, 3.63, 32.93], [-4.92, 11.14, 32.88], [1.55, 6.14, 32.89], [3.18, 6.13, 32.42], [0.41, 6.9, 31.88], [-2.25, 2.79, 31.33], [0.39, 3.98, 31.22], [-0.26, 5.62, 30.92], [-0.65, 2.66, 30.73], [3.32, 6.38, 30.71], [1.17, 8.02, 30.83], [-7.13, 7.65, 30.7], [1.83, 3.9, 30.28], [-1.33, 6.11, 29.62], [-0.07, 1.14, 30.16], [2.62, 5.25, 29.49], [0.96, 7.75, 29.17], [-4.92, 11.12, 28.5], [1.79, 6.4, 28.43], [-1.39, 5.02, 28.32], [0.06, 1.02, 28.38], [-2.45, 2.29, 28.26], [-2.57, 3.93, 28.69], [2.86, 7.61, 27.68], [-3.56, 12.58, 47.01], [-4.65, 5.61, 46.27], [-4.63, 3.96, 46.78], [-6.36, 6.0, 46.46], [-3.5, 6.66, 46.64], [-0.27, 8.07, 46.47], [-2.83, 9.24, 46.16], [-1.24, 9.39, 45.84], [-3.93, 10.23, 45.34], [-6.57, 6.04, 44.66], [-3.44, 7.75, 45.4], [-4.69, 8.85, 44.68], [-4.94, 5.73, 44.48], [-0.98, 9.63, 44.16], [-3.19, 11.31, 44.16], [-2.78, 4.25, 44.13], [-2.42, 7.24, 44.02], [-6.09, 8.9, 43.7], [-4.41, 4.39, 43.61], [-1.76, 8.53, 43.08], [-3.33, 11.06, 42.47], [-0.62, 7.79, 42.03], [-2.75, 9.48, 42.05], [-5.94, 8.53, 41.97], [-4.32, 4.46, 41.91], [-6.78, 5.68, 41.58], [-7.07, 7.38, 41.31], [-5.48, 9.87, 40.96], [-5.48, 4.92, 40.73], [-2.74, 9.03, 40.38], [-2.45, 7.33, 40.11], [-4.32, 9.41, 39.78], [-1.61, 10.18, 39.72], [-2.74, 4.56, 39.63], [-4.96, 6.14, 39.61], [-3.32, 6.14, 39.18], [-6.09, 6.92, 38.58], [-4.47, 9.44, 38.06], [-1.78, 10.55, 38.04], [-6.82, 5.54, 37.8], [-2.86, 9.29, 37.49], [-3.18, 6.39, 37.47], [-5.34, 8.04, 37.47], [-0.69, 7.64, 37.45], [-4.65, 3.89, 37.14], [-3.95, 12.2, 36.9], [-2.31, 7.79, 36.88], [-3.92, 5.27, 36.36], [-5.49, 7.79, 35.76], [-2.79, 4.48, 35.33], [-4.91, 6.21, 35.31], [-3.77, 11.83, 35.22], [-2.15, 7.76, 35.16], [-4.61, 8.98, 34.83], [-4.91, 10.68, 34.56], [-7.64, 6.57, 34.21], [-3.31, 8.22, 33.98], [-4.9, 5.73, 33.63], [-4.61, 4.03, 33.36], [-6.48, 6.11, 33.05], [-3.78, 6.9, 32.95], [-0.6, 7.84, 32.89], [-2.8, 9.44, 32.88], [-1.17, 9.42, 32.45], [-3.93, 10.21, 31.83], [-6.61, 6.14, 31.33], [-3.92, 7.25, 31.26], [-4.62, 8.86, 30.99], [-4.99, 5.96, 30.79], [-1.05, 9.68, 30.76], [-3.18, 11.36, 30.76], [-2.81, 4.16, 30.47], [-2.54, 7.24, 30.25], [-6.06, 8.91, 30.01], [-4.47, 4.45, 30.23], [-1.77, 8.63, 29.55], [-3.39, 11.14, 29.06], [-0.65, 7.57, 28.76], [-2.48, 9.75, 28.44], [-5.89, 8.41, 28.41], [-4.24, 4.35, 28.48], [-6.71, 5.61, 28.1], [-6.97, 7.27, 27.9], [-1.37, 10.9, 27.71]], "largest_force_eV_per_A": 0.054}, "notes_on_the_results": {"warnings": ["Alone, the slab of Si₃N₄ has states deep in its gap, as a face that isn't fully reconstructed does. Its bare levels, the dipole and the work may therefore be far from a real surface's, and so may the line-up where the crystals hardly bond.", "The joined cell has rearranged, moving an atom of Ca in CaBr₂ by 4.0 Å, and another search could end elsewhere.", "The crystals have begun to react or mix, and the values include that. These atoms have lost at least half of their shortest bonds to their own crystal, and are bonded to the other: 2 Br of CaBr₂ (from Ca to Si)."]}, "run_times": ["structure search with the learned potential PET-MAD and D3 (222 atoms): 705 s on 16 vCPUs (AMD EPYC).", "r²SCAN+rVV10 potentials and edges of a bulk crystal in our DFT code, 2 runs (6 to 28 atoms): 4 to 8 s each on 16 vCPUs (AMD EPYC).", "HSE06 band edges of a bulk crystal in our DFT code, 2 runs (6 to 28 atoms): 7 to 12 s each on 16 vCPUs (AMD EPYC).", "r²SCAN+rVV10 relaxation of a slab in our DFT code, 5 runs (54 to 222 atoms): 22 to 421 s each on 16 vCPUs (AMD EPYC, Intel Xeon).", "r²SCAN+rVV10 single point of a slab in our DFT code, 5 runs (54 to 222 atoms): 47 to 506 s each on 16 vCPUs (AMD EPYC, Intel Xeon)."]}